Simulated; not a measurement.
{"series": "Ordered monolayers: R = 11-aminoundecyl; bare Ru(0001); 4.54 molecules per nm²", "what_changes": "the head", "about": "These values are gathered from the members' own records, and the series may have further members that aren't given here. A pair of members is compared in the methods that have both. The methods disagree on it if two put it in opposite orders, each by more than any stated margin, and it's otherwise too close to tell if one is within that margin. Signs are counted likewise. A percentage is null where the mean size is within the margin. Agreement between methods doesn't show that they're right.", "quantities": [{"quantity": "the energy of the equation, per molecule, in eV", "methods_and_checks": ["Plane-wave PAW DFT in VASP 6.6.1, at 0 K with no vibrations. rev-vdW-DF2 relaxed the structures, and r²SCAN+rVV10, optB88-vdW and BEEF-vdW are single points on those. These calculations missed our marks against measured monolayers, as their changes of work function are off by 69 to 87%, mostly too negative, and their energies are unchecked. A second, harder search of 55 random layers found a packing over 0.1 eV lower for 3 of them, by up to 0.3 eV (16%). It moved their changes of work function, which depend strongly on the packing, by about 0.14 eV (12%) on average, and by up to 1.6 eV."], "members": [{"member": "R–COOH → RCOO* + ½ H₂", "rev-vdW-DF2": -2.26, "r²SCAN+rVV10": -2.47, "optB88-vdW": -2.74, "BEEF-vdW": -1.7}, {"member": "R–PO(OH)₂ → RPO₃H* + ½ H₂", "rev-vdW-DF2": -3.06, "r²SCAN+rVV10": -3.41, "optB88-vdW": -3.53, "BEEF-vdW": -2.16}, {"member": "R–SH → RS* + ½ H₂", "rev-vdW-DF2": -3.12, "r²SCAN+rVV10": -3.3, "optB88-vdW": -3.43, "BEEF-vdW": -2.49}], "agreement": {"margin": 0.1, "all methods": {"on_each_member's_sign": {"agree": 3, "disagree": 0}, "on_each_pair's_order": {"agree": 2, "disagree": 1}}, "r²SCAN+rVV10 against rev-vdW-DF2": {"on_each_member's_sign": {"agree": 3, "disagree": 0}, "on_each_pair's_order": {"agree": 2, "disagree": 0, "too_close_to_tell": 1}, "mean_difference": -0.247, "mean_absolute_difference_as_percent_of_the_mean_size": 8.8, "mean_absolute_difference_in_changes_between_members_as_percent_of_their_mean_size": 19.8}, "optB88-vdW against rev-vdW-DF2": {"on_each_member's_sign": {"agree": 3, "disagree": 0}, "on_each_pair's_order": {"agree": 2, "disagree": 0, "too_close_to_tell": 1}, "mean_difference": -0.42, "mean_absolute_difference_as_percent_of_the_mean_size": 14.9, "mean_absolute_difference_in_changes_between_members_as_percent_of_their_mean_size": 19.8}, "BEEF-vdW against rev-vdW-DF2": {"on_each_member's_sign": {"agree": 3, "disagree": 0}, "on_each_pair's_order": {"agree": 2, "disagree": 0, "too_close_to_tell": 1}, "mean_difference": 0.697, "mean_absolute_difference_as_percent_of_the_mean_size": 24.8, "mean_absolute_difference_in_changes_between_members_as_percent_of_their_mean_size": 39.5}}}, {"quantity": "the change of work function, in eV", "methods_and_checks": ["Plane-wave PAW DFT in VASP 6.6.1, at 0 K with no vibrations. rev-vdW-DF2 relaxed the structures, and r²SCAN+rVV10, optB88-vdW and BEEF-vdW are single points on those. These calculations missed our marks against measured monolayers, as their changes of work function are off by 69 to 87%, mostly too negative, and their energies are unchecked. A second, harder search of 55 random layers found a packing over 0.1 eV lower for 3 of them, by up to 0.3 eV (16%). It moved their changes of work function, which depend strongly on the packing, by about 0.14 eV (12%) on average, and by up to 1.6 eV."], "members": [{"member": "R–COOH → RCOO* + ½ H₂", "rev-vdW-DF2": -2.45, "r²SCAN+rVV10": -2.48, "optB88-vdW": -2.39, "BEEF-vdW": -2.23}, {"member": "R–PO(OH)₂ → RPO₃H* + ½ H₂", "rev-vdW-DF2": -3.0, "r²SCAN+rVV10": -2.96, "optB88-vdW": -2.95, "BEEF-vdW": -2.76}, {"member": "R–SH → RS* + ½ H₂", "rev-vdW-DF2": -2.12, "r²SCAN+rVV10": -2.13, "optB88-vdW": -2.07, "BEEF-vdW": -1.91}], "agreement": {"margin": 0.3, "all methods": {"on_each_member's_sign": {"agree": 3, "disagree": 0}, "on_each_pair's_order": {"agree": 3, "disagree": 0}}, "r²SCAN+rVV10 against rev-vdW-DF2": {"on_each_member's_sign": {"agree": 3, "disagree": 0}, "on_each_pair's_order": {"agree": 3, "disagree": 0}, "mean_difference": 0.0, "mean_absolute_difference_as_percent_of_the_mean_size": 1.1, "mean_absolute_difference_in_changes_between_members_as_percent_of_their_mean_size": 8.0}, "optB88-vdW against rev-vdW-DF2": {"on_each_member's_sign": {"agree": 3, "disagree": 0}, "on_each_pair's_order": {"agree": 3, "disagree": 0}, "mean_difference": 0.0533, "mean_absolute_difference_as_percent_of_the_mean_size": 2.1, "mean_absolute_difference_in_changes_between_members_as_percent_of_their_mean_size": 1.1}, "BEEF-vdW against rev-vdW-DF2": {"on_each_member's_sign": {"agree": 3, "disagree": 0}, "on_each_pair's_order": {"agree": 3, "disagree": 0}, "mean_difference": 0.223, "mean_absolute_difference_as_percent_of_the_mean_size": 8.9, "mean_absolute_difference_in_changes_between_members_as_percent_of_their_mean_size": 3.4}}}]}